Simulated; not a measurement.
{"formula": "CdP6N12H4", "space_group": "Cmce", "property": "effective masses", "method": {"name": "r²SCAN without spin–orbit coupling or phonons, as the bare bands' conductivity masses, averaged over each edge's carriers at 300 K", "program": "The DFT code and BoltzTraP2 26.3.1", "known_error": "We have no test on bands as narrow as its holes', whose masses depend strongly on the functional, and whose real carriers often hop as small polarons, while in our tests the electrons' masses of 12 semiconductors were 8% off HSE06's."}, "notes": ["A carrier's mass is the harmonic mean over directions.", "The distance to the next band is the least at one k-point, among the states within 0.1 eV of the edge.", "Coordinates of k are in the reciprocal axes of the conventional cell.", "The remaining notes are on the crystal's structure and ground state.", "The gap in r²SCAN is typically 20 to 30% too narrow, by our tests."], "values": {"electron_mass_mₑ": 1.0, "electron_masses_by_direction_mₑ": {"along b": 0.65, "along a": 0.85, "along c": 4.7}, "electron_density_of_states_mass_mₑ": 2.1, "effective_density_of_conduction_states_at_300_K_per_cm3": 7.5e+19, "conduction_bottom_at": "zone-boundary point k = (1, 0, 0)", "distance_to_the_next_conduction_band_eV": 0.0, "hole_mass_mₑ": 3.5, "hole_masses_by_direction_mₑ": {"along c": 2.7, "along a": 3.1, "along b": 6.5}, "hole_density_of_states_mass_mₑ": 5.8, "effective_density_of_valence_states_at_300_K_per_cm3": 3.5e+20, "valence_top_at": "zone-boundary point k = (1, 0, 0)", "distance_to_the_next_valence_band_eV": 0.0}, "structure": {"cell": {"a": 8.558, "b": 4.89, "c": 21.94}, "sites": [["Cd", "4a", 0, 0, 0], ["P", "8f", 0, 0.0897, 0.2877], ["P", "16g", 0.1643, 0.001, 0.4093], ["N", "8f", 0, 0.0874, 0.7731], ["N", "8f", 0, 0.1139, 0.4338], ["N", "16g", 0.1509, 0.0166, 0.3323], ["N", "16g", 0.1907, 0.1875, 0.0699], ["H", "16g", 0.2435, -0.006, 0.8108]], "relaxed_in": "r²SCAN", "starting_structure": "a guess, made by putting other elements into another crystal's structure, and relaxing or resizing it with learned potentials"}, "ground_state": {"method": "r²SCAN", "program": "dft", "energy_above_hull_meV_per_atom": 0, "magnetic_order": "none"}, "run_times": {"this_property": ["r²SCAN single point with band energies, 6 runs (46 atoms, 24 k-points): from 23 s (bands at 39 k-points) to 2.1 min (bands at 320 k-points) on 16 vCPUs (Intel Xeon), summing to 8.0 min.", "BoltzTraP2, band interpolation and Boltzmann transport (46 atoms, 10 bands, 649 irreducible k-points): 12 s on 4 vCPUs (AMD EPYC).", "Together these used 2.2 vCPU-hours."]}}